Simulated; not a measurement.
{"material": "Fm-3m TbN(100) on Pnma SrGd₂O₄(001)", "family": "junctions of semiconductors and insulators", "design": {"substrate": "SrGd2O4", "film": "TbN", "fit": 1}, "method": "One abrupt interface between two stoichiometric slabs in vacuum, at 0 K, with the film strained to the substrate. Indices are on the axes of each space group's standard setting. Each crystal was relaxed beforehand in r²SCAN+rVV10 in VASP. The learned potential PET-MAD ranked its faces and endings, and with D3 chose the arrangement, and but for magnetic metals and some other magnets set the film's thinning and inner displacements and each slab's far face, which DFT holds as they are. r²SCAN+rVV10 in our DFT code (PAW, 480 eV, dipole correction) relaxed up to 6 Å on each side of the interface, and the same atoms of each slab alone, for up to three pairs of endings. The values are those of the pair with the highest work of separation less the cost of its two cuts, which is the potential's less what the bare slabs gain in DFT. Band edges are those of the unstrained bulk crystals in HSE06, plus any spin–orbit shift from r²SCAN in VASP, lined up by the atoms' potentials in each slab's middle, and followed to the interface along any field there.", "check_against_measurements": {"summary": "The valence offsets were compared with published measurements on 103 pairs, whatever face was measured, and the conduction offsets on 40, many of them derived from measured gaps. They were 0.91 and 0.93 eV off (root mean square). Half of the valence offsets were within 0.38 eV, but 19 missed by over 1 eV, and the worst by 3.9 eV. Sorted afterwards, those with a face that is said to be made neutral by a partly filled plane, or with a warning of a field, did no better than predicting no change, and those with a gap of over 6 eV were about 1.2 eV off. The work and the dipole are unchecked. About a fifth of the library was added after this comparison: most of its magnets, ordered alloys and semimetals, every crystal of over 24 atoms, and those with Pr, Nd or a noble gas.", "properties": {"valence offset": {"bar": "missed, with a mean error in a change of 0.92 eV, against a bar of 0.35 and 1.76 for predicting no change", "least_change_taken_as_resolved": "0.95 eV"}, "conduction offset": {"bar": "missed, with a mean error in a change of 0.70 eV, against a bar of 0.35 and 1.42 for predicting no change", "least_change_taken_as_resolved": "0.95 eV"}}}, "known_limit": "Where our DFT code holds a lanthanide's 4f shell in the core, it uses pslibrary's PAW files with an added f projector. That projector was set by agreement with VASP, so a repeat in VASP isn't wholly independent.", "warnings": ["The 4f electrons of Gd and Tb are held in the core, as for a trivalent atom, by pslibrary's PAW files with an added f projector that was set by agreement with VASP.", "Only those faces of SrGd₂O₄ that have small cells were tried, so it may have one of lower energy.", "Nothing tests how far the two crystals would react in time, or whether this interface could be grown. Other faces, endings or oxygen contents can give very different values."], "caution": "Some of these results are doubtful; see the notes after them.", "substrate": {"formula": "SrGd2O4", "space_group": "Pnma", "lattice_lengths_A": [10.054, 3.45, 11.98], "face": "(001)", "cells_in_the_ending": 1, "outer_planes_before_relaxing": "O, O at 0.4 Å, Sr at 0.8 Å, Gd₂ at 1.3 Å", "on_the_relaxed_bare_face": "each element's outermost atom lies at a depth of 0.0 Å for O, 0.8 Å for Sr and 0.9 Å for Gd", "hse06_gap_eV": 5.09, "r2scan_rvv10_gap_without_spin_orbit_coupling_eV": 4.07, "spin_orbit_coupling_included": true, "bare_ionisation_energy_eV": 6.23, "bare_electron_affinity_eV": 1.14}, "film": {"formula": "TbN", "space_group": "Fm-3m", "lattice_lengths_A": [4.916, 4.916, 4.916], "face": "(100)", "cells_in_the_ending": 1, "outer_planes_before_relaxing": "TbN, TbN at 2.5 Å", "on_the_relaxed_bare_face": "each element's outermost atom lies at a depth of 0.0 Å for Tb and 0.1 Å for N", "note": "The lattice lengths are the unstrained crystal's, and the bare levels the strained film's.", "hse06_gap_eV": 0.73, "r2scan_rvv10_gap_without_spin_orbit_coupling_eV": 0.28, "spin_orbit_coupling_included": true, "bare_ionisation_energy_eV": 3.48, "bare_electron_affinity_eV": 2.75}, "fit": "3 cells of TbN(100) on 1 of SrGd₂O₄(001), with [011] along [010], in 34.7 Å² and 110 atoms; the film is strained by −0.7% and −3.6% in the plane and +1.1% along its normal", "values": {"valence_offset_eV": 1.8, "conduction_offset_eV": -2.56, "work_of_separation_J_per_m2": 1.89, "shortest_distance_across_A": 2.29, "interface_dipole_eV": -0.95, "alignment": "straddling (type I), with the lower conduction edge in TbN and the higher valence edge in TbN"}, "standard_errors": {}, "definitions": {"valence_offset_eV": "The film's valence edge less the substrate's.", "conduction_offset_eV": "The film's conduction edge less the substrate's.", "work_of_separation_J_per_m2": "The energy to part the interface into two relaxed slabs, with the film still strained.", "shortest_distance_across_A": "The shortest distance between an atom of the substrate and one of the film.", "interface_dipole_eV": "How far joining raises the film's levels against the substrate's, from where a common vacuum level puts them."}, "search": ["the learned potential PET-MAD, with D3's dispersion, relaxed 32 placings, and has a work of separation of 1.58 J/m² for this one", "SrGd₂O₄ ends, before relaxing and in one cell of its face, in O, O at 0.4 Å, Sr at 0.8 Å, Gd₂ at 1.3 Å", "TbN ends, before relaxing and in one cell of its face, in TbN, TbN at 2.5 Å", "the potential has no spin, and was given Y in place of Gd and Y in place of Tb"], "other_endings": [], "bonding": "shortest distance across 2.29 Å (Tb–O, the film's atom first); contacts within 1.17 times their covalent radii and 0.7 Å of both atoms' shortest: Tb–O 8.6 per nm² at 2.29–2.41 Å, N–Gd 5.8 per nm² at 2.60–2.62 Å, N–Sr 2.9 per nm² at 2.85 Å", "structure": {"cell_A": [[3.45, 0.0, 0.0], [0.0, 10.054, 0.0], [0.0, 0.0, 57.6]], "symbols": "O O Sr Gd Gd O O O O Gd Gd Sr O O O O Sr Gd Gd O O O O Gd Gd Sr O O O O Sr Gd Gd O O O O Gd Gd Sr O O O O Sr Gd Gd O O O O Gd Gd Sr O O Tb N Tb N Tb N Tb N Tb N Tb N Tb N Tb N Tb N Tb N Tb N Tb N Tb N Tb N Tb N Tb N Tb N Tb N Tb N Tb N Tb N Tb N Tb N Tb N Tb N Tb N Tb N", "substrate_atoms": 56, "positions_from_the_learned_potential_A": [[0.86, 5.3, 6.7], [2.59, 2.18, 7.33], [0.86, 7.5, 7.46], [2.59, 4.38, 7.63], [0.86, 0.98, 7.83], [2.59, 9.36, 7.92], [2.59, 6.48, 8.95], [0.86, 3.81, 9.31], [0.86, 0.71, 9.96], [2.59, 9.22, 10.35], [0.86, 5.78, 10.39], [2.59, 2.59, 10.73], [0.86, 7.95, 11.16], [2.59, 5.13, 11.59], [2.59, 0.11, 12.39], [0.86, 2.87, 12.84], [2.59, 7.54, 13.2], [0.86, 0.75, 13.64], [2.59, 4.19, 13.66], [0.86, 5.76, 14.04], [0.86, 8.74, 14.77], [2.59, 1.31, 15.2], [2.59, 4.3, 15.94], [0.86, 5.86, 16.31], [2.59, 9.31, 16.34], [0.86, 2.51, 16.78], [2.59, 7.18, 17.14], [0.86, 9.95, 17.58], [0.86, 4.92, 18.38], [2.59, 2.15, 18.83], [0.86, 7.54, 19.19], [2.59, 4.28, 19.63], [0.86, 0.83, 19.65], [2.59, 9.33, 20.03], [2.59, 6.34, 20.76], [0.86, 3.72, 21.19], [0.86, 0.73, 21.93], [2.59, 9.22, 22.3], [0.86, 5.77, 22.33], [2.59, 2.51, 22.77], [0.86, 7.9, 23.13], [2.59, 5.13, 23.57], [2.63, 0.17, 24.25], [0.82, 2.96, 24.81], [2.61, 7.53, 25.16], [0.91, 0.79, 25.44], [2.51, 4.22, 25.64], [0.77, 5.66, 26.17], [0.95, 8.84, 26.52], [2.64, 1.41, 26.9], [2.4, 4.28, 28.31], [0.64, 5.86, 28.47], [2.81, 9.34, 28.06], [0.75, 2.43, 28.45], [2.37, 7.26, 28.76], [1.16, 0.21, 29.08], [2.11, 0.65, 50.9], [0.39, 9.03, 50.85], [0.39, 9.03, 48.49], [2.11, 0.65, 48.5], [2.11, 7.35, 46.02], [0.39, 9.03, 46.02], [0.39, 9.03, 43.54], [2.11, 7.35, 43.54], [2.11, 0.65, 41.05], [0.39, 9.03, 41.05], [0.39, 9.03, 38.57], [2.11, 0.65, 38.57], [2.11, 0.65, 36.08], [0.39, 9.03, 36.08], [0.38, 9.02, 33.64], [2.09, 0.68, 33.63], [2.05, 0.6, 31.17], [0.3, 8.98, 31.4], [2.11, 7.35, 50.9], [0.39, 5.68, 50.85], [0.39, 5.68, 48.49], [2.11, 7.35, 48.5], [2.11, 4.0, 46.02], [0.39, 5.68, 46.02], [0.39, 5.68, 43.54], [2.11, 4.0, 43.54], [2.11, 7.35, 41.05], [0.39, 5.68, 41.05], [0.39, 5.68, 38.57], [2.11, 7.35, 38.57], [2.11, 7.35, 36.08], [0.39, 5.68, 36.08], [0.41, 5.7, 33.61], [2.11, 7.31, 33.65], [2.14, 7.4, 31.13], [0.45, 5.66, 31.0], [2.11, 4.0, 50.9], [0.39, 2.32, 50.85], [0.39, 2.33, 48.49], [2.11, 4.0, 48.5], [2.11, 0.65, 46.02], [0.39, 2.33, 46.02], [0.39, 2.33, 43.54], [2.11, 0.65, 43.54], [2.11, 4.0, 41.05], [0.39, 2.33, 41.05], [0.39, 2.33, 38.57], [2.11, 4.0, 38.57], [2.11, 4.0, 36.08], [0.39, 2.33, 36.08], [0.39, 2.32, 33.59], [2.13, 4.02, 33.55], [2.18, 4.02, 31.18], [0.39, 2.36, 31.16]], "relaxed_positions_A": [[0.86, 5.3, 6.7], [2.59, 2.18, 7.33], [0.86, 7.5, 7.46], [2.59, 4.38, 7.63], [0.86, 0.98, 7.83], [2.59, 9.36, 7.92], [2.59, 6.48, 8.95], [0.86, 3.81, 9.31], [0.86, 0.71, 9.96], [2.59, 9.22, 10.35], [0.86, 5.78, 10.39], [2.59, 2.59, 10.73], [0.86, 7.95, 11.16], [2.59, 5.13, 11.59], [2.59, 0.11, 12.39], [0.86, 2.87, 12.84], [2.59, 7.54, 13.2], [0.86, 0.75, 13.64], [2.59, 4.19, 13.66], [0.86, 5.76, 14.04], [0.86, 8.74, 14.77], [2.59, 1.31, 15.2], [2.59, 4.3, 15.94], [0.86, 5.86, 16.31], [2.59, 9.31, 16.34], [0.86, 2.51, 16.78], [2.59, 7.18, 17.14], [0.86, 9.95, 17.58], [0.86, 4.92, 18.38], [2.59, 2.15, 18.83], [0.86, 7.54, 19.19], [2.59, 4.28, 19.63], [0.86, 0.83, 19.65], [2.59, 9.33, 20.03], [2.59, 6.34, 20.76], [0.86, 3.72, 21.19], [0.86, 0.73, 21.93], [2.59, 9.22, 22.3], [0.86, 5.77, 22.33], [2.59, 2.51, 22.77], [0.86, 7.9, 23.13], [2.59, 5.13, 23.57], [2.59, 0.13, 24.37], [0.86, 2.92, 24.57], [2.59, 7.66, 25.33], [0.87, 0.86, 25.53], [2.59, 4.08, 25.6], [0.86, 5.39, 26.51], [0.87, 8.85, 26.61], [2.58, 2.06, 26.75], [2.58, 4.15, 29.03], [0.86, 5.62, 28.74], [4.29, 8.94, 28.8], [0.86, 2.24, 28.58], [2.58, 7.25, 29.02], [2.57, 0.32, 29.12], [2.58, 0.55, 51.17], [0.86, 8.93, 51.12], [0.86, 8.94, 48.76], [2.58, 0.56, 48.77], [2.58, 7.26, 46.29], [0.86, 8.93, 46.29], [0.86, 8.93, 43.81], [2.58, 7.26, 43.81], [2.58, 0.56, 41.32], [0.86, 8.93, 41.32], [0.86, 8.93, 38.83], [2.58, 0.56, 38.83], [2.58, 0.56, 36.35], [0.86, 8.93, 36.35], [0.85, 8.94, 33.88], [2.58, 0.55, 33.88], [2.57, 0.57, 31.4], [0.85, 8.92, 31.4], [2.58, 7.26, 51.17], [0.86, 5.58, 51.12], [0.86, 5.58, 48.76], [2.58, 7.26, 48.77], [2.58, 3.91, 46.29], [0.86, 5.58, 46.29], [0.86, 5.58, 43.81], [2.58, 3.91, 43.81], [2.58, 7.26, 41.32], [0.86, 5.58, 41.32], [0.86, 5.58, 38.83], [2.58, 7.26, 38.83], [2.58, 7.26, 36.35], [0.86, 5.58, 36.35], [0.85, 5.58, 33.87], [2.58, 7.26, 33.86], [2.58, 7.26, 31.43], [0.85, 5.59, 31.36], [2.58, 3.91, 51.17], [0.86, 2.23, 51.12], [0.86, 2.23, 48.76], [2.58, 3.91, 48.77], [2.58, 0.56, 46.29], [0.86, 2.23, 46.29], [0.86, 2.23, 43.81], [2.58, 0.56, 43.81], [2.58, 3.91, 41.32], [0.86, 2.23, 41.32], [0.86, 2.23, 38.83], [2.58, 3.91, 38.83], [2.58, 3.91, 36.35], [0.86, 2.23, 36.35], [0.85, 2.24, 33.86], [2.58, 3.92, 33.87], [2.58, 3.91, 31.37], [0.85, 2.24, 31.43]], "largest_force_eV_per_A": 0.067}, "notes_on_the_results": {"warnings": ["The joined cell has rearranged, moving an atom of O in SrGd₂O₄ by 1.8 Å, and another search could end elsewhere."]}, "run_times": ["structure search with the learned potential PET-MAD and D3 (110 atoms): 117 s on 16 vCPUs (AMD EPYC).", "r²SCAN+rVV10 potentials and edges of a bulk crystal in our DFT code (28 atoms): 7 s on 16 vCPUs (AMD EPYC).", "HSE06 band edges of a bulk crystal in our DFT code (28 atoms): 85 s on 60 vCPUs (AMD EPYC).", "r²SCAN+rVV10 potentials and edges of a bulk crystal in our DFT code (2 atoms): 4 s on 16 vCPUs (AMD EPYC).", "HSE06 band edges of a bulk crystal in our DFT code (2 atoms): 8 s on 16 vCPUs (AMD EPYC).", "r²SCAN+rVV10 relaxation of a slab in our DFT code, 2 runs (56 to 110 atoms): 165 to 3,781 s each on 16 vCPUs (AMD EPYC, Intel Xeon).", "r²SCAN+rVV10 single point of a slab in our DFT code, 2 runs (56 to 110 atoms): 51 to 524 s each on 16 vCPUs (AMD EPYC, Intel Xeon).", "r²SCAN+rVV10 relaxation of a slab in our DFT code (54 atoms): 73 s on 16 vCPUs (Intel Xeon).", "r²SCAN+rVV10 single point of a slab in our DFT code (54 atoms): 34 s on 16 vCPUs (Intel Xeon)."]}